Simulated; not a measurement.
{"material": "Fd-3m Bi₂Sn₂O₇(110) on P4₂/mnm MgH₂(100)", "family": "junctions of semiconductors and insulators", "design": {"substrate": "MgH2", "film": "Bi2Sn2O7", "fit": 1}, "method": "One abrupt interface between two stoichiometric slabs in vacuum, at 0 K, with the film strained to the substrate. The bulk runs that line the slabs up are on that build too, but HSE06's edges are from an earlier one, and keep the places that they have there against the middle of r²SCAN+rVV10's gap. Indices are on the axes of each space group's standard setting. Each crystal was relaxed beforehand in r²SCAN+rVV10 in VASP. The learned potential PET-MAD ranked its faces and endings, and with D3 chose the arrangement, and but for magnetic metals and some other magnets set the film's thinning and inner displacements and each slab's far face, which DFT at first holds as they are. On earlier builds of our DFT code (PAW, 480 eV, dipole correction), r²SCAN+rVV10 first relaxed up to 6 Å on each side of the interface, and the same atoms of each slab alone, for up to three pairs of endings. The reported pair is the one that then had the highest work of separation less the cost of its two cuts, which is the potential's less what the bare slabs gain in DFT. Our DFT code's own optimiser moved every atom of the film, in the joined cell and alone, and the substrate's outer layers in the joined cell. The bare substrate stayed as it was. Band edges are those of the unstrained bulk crystals in HSE06, plus any spin–orbit shift, lined up by the atoms' potentials in each slab's middle, and followed to the interface along any field there. The spin–orbit shifts of Bi₂Sn₂O₇ are HSE06's own, on that build. They're how far the whole zone's edges move, against the mean potential, when the coupling is turned on.", "check_against_measurements": {"summary": "The valence offsets were compared with published measurements on 103 pairs, whatever face was measured, and the conduction offsets on 40, many of them derived from measured gaps. They were 0.91 and 0.93 eV off (root mean square). Half of the valence offsets were within 0.38 eV, but 19 missed by over 1 eV, and the worst by 3.9 eV. Sorted afterwards, those with a face that is said to be made neutral by a partly filled plane, or with a warning of a field, did no better than predicting no change, and those with a gap of over 6 eV were about 1.2 eV off. The work and the dipole are unchecked. About a fifth of the library was added after this comparison: most of its magnets, ordered alloys and semimetals, every crystal of over 24 atoms, and those with Pr, Nd or a noble gas.", "properties": {"valence offset": {"bar": "missed, with a mean error in a change of 0.92 eV, against a bar of 0.35 and 1.76 for predicting no change", "least_change_taken_as_resolved": "0.95 eV"}, "conduction offset": {"bar": "missed, with a mean error in a change of 0.70 eV, against a bar of 0.35 and 1.42 for predicting no change", "least_change_taken_as_resolved": "0.95 eV"}}}, "known_limit": "Our DFT code often warns that a k-mesh, which is shifted off Γ, lacks the crystal's symmetry. For 107 bulk crystals with that warning, the HSE06 gaps were within 0.1 eV of VASP's. Its effect on the slabs is untested.", "warnings": ["Nothing tests how far the two crystals would react in time, or whether this interface could be grown. Other faces, endings or oxygen contents can give very different values."], "caution": "Some of these results are doubtful; see the notes after them.", "substrate": {"formula": "MgH2", "space_group": "P4_2/mnm", "lattice_lengths_A": [4.468, 4.468, 2.988], "face": "(100)", "cells_in_the_ending": 1, "outer_planes_before_relaxing": "H, Mg at 0.9 Å, H at 1.7 Å, H at 2.2 Å", "on_the_relaxed_bare_face": "each element's outermost atom lies at a depth of 0.0 Å for H and 1.0 Å for Mg", "hse06_gap_eV": 4.86, "r2scan_rvv10_gap_without_spin_orbit_coupling_eV": 4.37, "spin_orbit_coupling_included": false, "bare_ionisation_energy_eV": 7.35, "bare_electron_affinity_eV": 2.49}, "film": {"formula": "Bi2Sn2O7", "space_group": "Fd-3m", "lattice_lengths_A": [10.61, 10.61, 10.61], "face": "(110)", "cells_in_the_ending": 1, "outer_planes_before_relaxing": "O₂, BiSn at 0.3 Å, O₂ at 0.7 Å, Bi₂Sn₂O₆ at 2.2 Å (the cut goes through a plane of O₄, and leaves it partly filled, with O₂)", "on_the_relaxed_bare_face": "each element's outermost atom lies at a depth of 0.0 Å for O, 0.3 Å for Bi and 0.5 Å for Sn", "note": "The lattice lengths are the unstrained crystal's, and the bare levels the strained film's.", "hse06_gap_eV": 3.37, "r2scan_rvv10_gap_without_spin_orbit_coupling_eV": 3.09, "spin_orbit_coupling_included": true, "bare_ionisation_energy_eV": 7.33, "bare_electron_affinity_eV": 3.96}, "fit": "1 cell of Bi₂Sn₂O₇(110) on 6 of MgH₂(100), with [1-10] along [01-2], in 80.1 Å² and 272 atoms; the film is strained by +3.1% and −2.5% in the plane, and started at +0.6% along its normal", "values": {"valence_offset_eV": -0.2, "conduction_offset_eV": -1.69, "work_of_separation_J_per_m2": 1.52, "shortest_distance_across_A": 1.75, "interface_dipole_eV": -0.22, "alignment": "staggered (type II), with the lower conduction edge in Bi₂Sn₂O₇ and the higher valence edge in MgH₂"}, "standard_errors": {}, "definitions": {"valence_offset_eV": "The film's valence edge less the substrate's.", "conduction_offset_eV": "The film's conduction edge less the substrate's.", "work_of_separation_J_per_m2": "The energy to part the interface into two relaxed slabs, with the film still strained.", "shortest_distance_across_A": "The shortest distance between an atom of the substrate and one of the film.", "interface_dipole_eV": "How far joining raises the film's levels against the substrate's, from where a common vacuum level puts them."}, "search": ["the learned potential PET-MAD, with D3's dispersion, relaxed 32 placings, and has a work of separation of 1.43 J/m² for this one", "MgH₂ ends, before relaxing and in one cell of its face, in H, Mg at 0.9 Å, H at 1.7 Å, H at 2.2 Å", "Bi₂Sn₂O₇ ends, before relaxing and in one cell of its face, in O₂, BiSn at 0.3 Å, O₂ at 0.7 Å, Bi₂Sn₂O₆ at 2.2 Å (the cut goes through a plane of O₄, and leaves it partly filled, with O₂)"], "other_endings": [], "bonding": "shortest distance across 1.75 Å (Sn–H, the film's atom first); contacts within 1.17 times their covalent radii and 0.7 Å of both atoms' shortest: Sn–H 5.0 per nm² at 1.75–1.90 Å, O–Mg 11.2 per nm² at 1.91–2.03 Å, Bi–H 1.2 per nm² at 1.93 Å", "structure": {"cell_A": [[5.975, 4.468, 0.0], [-5.975, 8.935, 0.0], [0.0, 0.0, 53.76]], "symbols": "H Mg H H Mg H H Mg H H Mg H H Mg H H Mg H H Mg H H Mg H H Mg H H Mg H H Mg H H Mg H H Mg H H Mg H H Mg H H Mg H H Mg H H Mg H H Mg H H Mg H H Mg H H Mg H H Mg H H Mg H H Mg H H Mg H H Mg H H Mg H H Mg H H Mg H H Mg H H Mg H H Mg H H Mg H H Mg H H Mg H H Mg H H Mg H H Mg H H Mg H H Mg H H Mg H H Mg H H Mg H H Mg H H Mg H H Mg H H Mg H H Mg H H Mg H H Mg H H Mg H H Mg H H Mg H O O Bi Sn O O Bi Bi Sn Sn O O O O O O O O O O Bi Bi Sn Sn O O O O Bi Bi Sn Sn O O O O O O O O O O Bi Bi Sn Sn O O O O Bi Bi Sn Sn O O O O O O O O O O Bi Bi Sn Sn O O O O Bi Bi Sn Sn O O O O O O O O O O Bi Bi Sn Sn O O O O Bi Bi Sn Sn O O O O O O O O Bi Sn O O", "substrate_atoms": 162, "positions_from_the_learned_potential_A": [[-1.5, 5.13, 7.06], [-2.99, 4.57, 8.03], [-1.5, 7.96, 8.86], [-2.99, 5.76, 9.49], [-1.49, 6.7, 10.3], [-2.99, 7.57, 11.17], [-1.49, 5.34, 11.67], [-2.99, 4.47, 12.52], [-1.49, 8.06, 13.39], [-2.99, 5.83, 13.88], [-1.49, 6.7, 14.75], [-2.99, 7.57, 15.63], [-1.49, 5.34, 16.12], [-2.99, 4.47, 16.99], [-1.49, 8.06, 17.86], [-2.99, 5.83, 18.35], [-1.49, 6.7, 19.22], [-2.99, 7.57, 20.09], [-1.49, 5.34, 20.58], [3.01, 8.89, 21.46], [-1.41, 8.05, 22.17], [-2.97, 5.78, 22.75], [-1.51, 6.78, 23.51], [-2.95, 7.86, 24.05], [-1.65, 5.51, 25.05], [3.01, 8.88, 25.8], [-1.43, 7.2, 27.07], [-1.5, 9.59, 7.06], [-2.99, 9.04, 8.03], [4.48, 3.49, 8.86], [-2.99, 10.23, 9.49], [-1.49, 11.17, 10.3], [2.99, 3.11, 11.17], [-1.49, 9.81, 11.67], [-2.99, 8.94, 12.52], [4.48, 3.6, 13.39], [-2.99, 10.3, 13.88], [-1.49, 11.17, 14.75], [2.99, 3.11, 15.63], [-1.49, 9.81, 16.12], [-2.99, 8.94, 16.99], [4.48, 3.6, 17.86], [-2.99, 10.3, 18.35], [-1.49, 11.17, 19.22], [2.99, 3.11, 20.09], [-1.49, 9.81, 20.58], [-3.01, 8.91, 21.5], [4.45, 3.58, 22.36], [-3.06, 10.26, 22.83], [-1.48, 11.1, 23.63], [3.02, 2.67, 24.83], [-1.28, 9.67, 24.91], [-2.98, 9.61, 25.55], [4.41, 4.93, 27.98], [-4.49, 9.59, 7.06], [-0.0, 0.1, 8.03], [1.49, 3.49, 8.86], [0.0, 1.29, 9.49], [1.5, 2.23, 10.3], [0.0, 3.11, 11.17], [-4.48, 9.81, 11.67], [0.0, 0.0, 12.52], [1.49, 3.6, 13.39], [-0.0, 1.36, 13.88], [1.49, 2.23, 14.75], [-0.0, 3.11, 15.63], [-4.48, 9.81, 16.12], [0.0, 0.0, 16.99], [1.49, 3.6, 17.86], [-0.0, 1.36, 18.35], [1.49, 2.23, 19.22], [-0.0, 3.11, 20.09], [-4.48, 9.81, 20.58], [-0.0, 0.02, 21.48], [1.52, 3.62, 22.38], [-0.01, 1.33, 22.91], [1.42, 2.39, 23.81], [-0.05, 3.14, 24.74], [1.23, 0.93, 25.16], [-0.04, 13.21, 25.94], [2.58, 3.27, 27.71], [1.49, 5.13, 7.06], [-0.0, 4.57, 8.03], [1.49, 7.96, 8.86], [0.0, 5.76, 9.49], [1.5, 6.7, 10.3], [0.0, 7.57, 11.17], [1.49, 5.34, 11.67], [-0.0, 4.47, 12.52], [1.49, 8.06, 13.39], [0.0, 5.83, 13.88], [1.49, 6.7, 14.75], [0.0, 7.57, 15.63], [1.49, 5.34, 16.12], [-0.0, 4.47, 16.99], [1.49, 8.06, 17.86], [0.0, 5.83, 18.35], [1.49, 6.7, 19.22], [0.0, 7.57, 20.09], [1.49, 5.34, 20.58], [-0.01, 4.43, 21.48], [1.48, 8.05, 22.29], [0.04, 5.77, 22.81], [1.55, 6.72, 23.64], [-0.04, 7.39, 24.52], [1.73, 5.74, 25.31], [-0.36, 3.3, 27.83], [0.88, 7.82, 26.67], [1.49, 9.59, 7.06], [-0.0, 9.04, 8.03], [-4.48, 7.96, 8.86], [0.0, 10.23, 9.49], [-4.48, 6.7, 10.3], [0.0, 12.04, 11.17], [1.49, 9.81, 11.67], [-0.0, 8.94, 12.52], [-4.48, 8.06, 13.39], [-0.0, 10.3, 13.88], [-4.48, 6.7, 14.75], [0.0, 12.04, 15.63], [1.49, 9.81, 16.12], [-0.0, 8.94, 16.99], [-4.48, 8.06, 17.86], [-0.0, 10.3, 18.35], [-4.48, 6.7, 19.22], [0.0, 12.04, 20.09], [1.49, 9.81, 20.58], [0.02, 8.97, 21.4], [-4.56, 8.0, 22.25], [0.02, 10.33, 22.73], [-4.43, 6.68, 23.67], [-0.01, 11.94, 24.59], [1.51, 9.74, 24.92], [-0.06, 6.08, 25.95], [-3.62, 7.7, 25.83], [4.48, 5.13, 7.06], [2.99, 4.57, 8.03], [-1.5, 3.49, 8.86], [2.99, 5.76, 9.49], [-1.49, 2.23, 10.3], [2.99, 7.57, 11.17], [4.48, 5.34, 11.67], [2.99, 4.47, 12.52], [-1.49, 3.6, 13.39], [2.99, 5.83, 13.88], [4.48, 6.7, 14.75], [2.99, 7.57, 15.63], [4.48, 5.34, 16.12], [2.99, 4.47, 16.99], [-1.49, 3.6, 17.86], [2.99, 5.83, 18.35], [4.48, 6.7, 19.22], [2.99, 7.57, 20.09], [4.48, 5.34, 20.58], [2.99, 4.48, 21.45], [-1.47, 3.51, 22.35], [3.03, 5.78, 22.86], [4.51, 6.63, 23.92], [3.02, 7.66, 24.42], [4.41, 5.24, 25.45], [2.5, 5.24, 27.3], [-1.97, 3.06, 26.89], [-1.21, 7.99, 46.63], [-3.36, 5.83, 46.7], [-0.65, 10.07, 46.33], [-3.12, 7.76, 46.14], [-5.11, 8.03, 45.96], [-2.82, 9.81, 45.84], [2.75, 9.26, 44.89], [0.13, 6.43, 44.18], [-0.12, 13.22, 44.37], [2.64, 2.04, 44.28], [0.44, 9.47, 44.62], [-1.02, 4.67, 44.23], [0.68, 1.69, 44.39], [-1.56, 11.84, 44.82], [-2.89, 6.89, 44.3], [2.14, 5.75, 44.39], [0.71, 12.23, 42.79], [4.76, 5.13, 42.84], [2.34, 3.31, 42.73], [-2.86, 9.65, 42.8], [-0.54, 3.25, 42.47], [-0.04, 9.73, 42.33], [-3.24, 7.59, 42.42], [2.76, 5.36, 42.51], [-1.26, 7.44, 42.12], [0.77, 5.66, 42.14], [3.26, 7.32, 42.04], [2.18, 10.08, 42.02], [2.72, 2.06, 40.89], [-0.27, 13.18, 40.78], [-0.26, 6.5, 40.59], [2.73, 8.71, 40.57], [0.43, 2.05, 40.64], [-0.98, 11.03, 40.64], [0.74, 8.32, 40.68], [-1.27, 4.69, 40.7], [3.19, 4.65, 40.58], [-3.77, 8.28, 40.58], [0.72, 5.61, 39.01], [-1.27, 7.34, 39.01], [-3.65, 5.54, 38.98], [3.1, 7.41, 38.99], [-0.41, 10.03, 38.54], [-0.11, 2.96, 38.55], [2.72, 5.36, 38.69], [-3.27, 7.61, 38.7], [4.7, 5.18, 38.33], [0.71, 12.21, 38.32], [-2.73, 9.58, 38.27], [2.21, 3.37, 38.27], [2.72, 8.76, 37.12], [-0.27, 6.48, 37.0], [-0.26, 13.2, 36.81], [-3.25, 10.94, 36.79], [0.43, 8.75, 36.86], [-0.98, 4.33, 36.87], [0.74, 1.62, 36.9], [-1.27, 11.39, 36.92], [-2.79, 6.89, 36.81], [2.21, 6.05, 36.81], [0.72, 12.31, 35.23], [4.7, 5.1, 35.24], [2.32, 3.3, 35.21], [-2.87, 9.65, 35.21], [-0.41, 3.33, 34.77], [-0.11, 9.66, 34.78], [-3.25, 7.59, 34.92], [2.7, 5.38, 34.92], [-1.28, 7.41, 34.56], [0.71, 5.51, 34.55], [3.25, 7.35, 34.49], [2.21, 10.07, 34.5], [-3.27, 10.94, 33.35], [-0.28, 13.16, 33.25], [-0.29, 6.5, 33.02], [2.73, 8.69, 33.05], [0.37, 1.96, 33.13], [-1.03, 10.92, 33.07], [0.77, 8.26, 33.18], [-1.27, 4.67, 33.12], [3.17, 4.65, 32.98], [-3.78, 8.35, 33.05], [0.72, 5.66, 31.4], [-1.31, 7.54, 31.57], [-3.64, 5.56, 31.51], [3.1, 7.37, 31.49], [-0.63, 9.87, 30.89], [-0.21, 2.9, 31.07], [2.72, 5.32, 31.06], [-3.31, 7.62, 31.2], [4.74, 5.27, 30.73], [-5.23, 7.85, 30.69], [-2.8, 9.58, 30.51], [2.07, 3.43, 30.43], [2.67, 8.8, 29.59], [0.03, 6.28, 29.33], [5.63, 4.23, 29.22], [2.65, 2.04, 29.04], [0.2, 8.79, 29.11], [-1.09, 4.22, 29.45], [0.59, 1.73, 28.86], [-1.36, 11.37, 29.35], [-2.83, 6.83, 29.37], [2.26, 6.04, 29.13], [0.66, 12.37, 27.62], [-2.84, 9.54, 27.58], [0.13, 9.54, 27.13], [-3.27, 7.49, 27.55], [0.5, 4.99, 27.42], [2.29, 9.88, 27.36]], "relaxed_positions_A": [[-1.5, 5.13, 7.06], [-2.99, 4.57, 8.03], [-1.5, 7.96, 8.86], [-2.99, 5.76, 9.49], [-1.49, 6.7, 10.3], [-2.99, 7.57, 11.17], [-1.49, 5.34, 11.67], [-2.99, 4.47, 12.52], [-1.49, 8.06, 13.39], [-2.99, 5.83, 13.88], [-1.49, 6.7, 14.75], [-2.99, 7.57, 15.63], [-1.49, 5.34, 16.12], [-2.99, 4.47, 16.99], [-1.49, 8.06, 17.86], [-2.99, 5.83, 18.35], [-1.49, 6.7, 19.22], [-2.99, 7.57, 20.09], [-1.49, 5.34, 20.58], [3.01, 8.88, 21.45], [-1.44, 8.04, 22.22], [-2.98, 5.69, 22.79], [-1.52, 6.71, 23.53], [-2.98, 7.63, 24.17], [-1.54, 5.54, 25.16], [3.1, 8.94, 25.89], [-1.36, 7.43, 27.24], [-1.5, 9.59, 7.06], [-2.99, 9.04, 8.03], [4.48, 3.49, 8.86], [-2.99, 10.23, 9.49], [-1.49, 11.17, 10.3], [2.99, 3.11, 11.17], [-1.49, 9.81, 11.67], [-2.99, 8.94, 12.52], [4.48, 3.6, 13.39], [-2.99, 10.3, 13.88], [-1.49, 11.17, 14.75], [2.99, 3.11, 15.63], [-1.49, 9.81, 16.12], [-2.99, 8.94, 16.99], [4.48, 3.6, 17.86], [-2.99, 10.3, 18.35], [-1.49, 11.17, 19.22], [2.99, 3.11, 20.09], [-1.49, 9.81, 20.58], [-3.0, 8.92, 21.5], [4.46, 3.59, 22.37], [-3.06, 10.29, 22.89], [-1.48, 11.12, 23.65], [2.99, 2.91, 24.83], [-1.48, 9.82, 25.07], [-3.0, 10.27, 25.96], [4.42, 5.09, 28.05], [-4.49, 9.59, 7.06], [-0.0, 0.1, 8.03], [1.49, 3.49, 8.86], [0.0, 1.29, 9.49], [1.5, 2.23, 10.3], [0.0, 3.11, 11.17], [-4.48, 9.81, 11.67], [0.0, 0.0, 12.52], [1.49, 3.6, 13.39], [0.0, 1.36, 13.88], [1.49, 2.23, 14.75], [-0.0, 3.11, 15.63], [-4.48, 9.81, 16.12], [0.0, 0.0, 16.99], [1.49, 3.6, 17.86], [0.0, 1.36, 18.35], [1.49, 2.23, 19.22], [-0.0, 3.11, 20.09], [-4.48, 9.81, 20.58], [-0.0, 0.01, 21.46], [1.52, 3.6, 22.31], [0.01, 1.29, 22.93], [1.41, 2.39, 23.73], [-0.02, 3.23, 24.61], [1.29, 1.14, 25.29], [0.02, 13.36, 25.96], [2.55, 3.48, 27.86], [1.49, 5.13, 7.06], [-0.0, 4.57, 8.03], [1.49, 7.96, 8.86], [0.0, 5.76, 9.49], [1.5, 6.7, 10.3], [0.0, 7.57, 11.17], [1.49, 5.34, 11.67], [-0.0, 4.47, 12.52], [1.49, 8.06, 13.39], [-0.0, 5.83, 13.88], [1.49, 6.7, 14.75], [-0.0, 7.57, 15.63], [1.49, 5.34, 16.12], [-0.0, 4.47, 16.99], [1.49, 8.06, 17.86], [-0.0, 5.83, 18.35], [1.49, 6.7, 19.22], [-0.0, 7.57, 20.09], [1.49, 5.34, 20.58], [-0.01, 4.44, 21.47], [1.48, 8.03, 22.3], [0.05, 5.76, 22.85], [1.56, 6.74, 23.68], [-0.04, 7.44, 24.57], [1.78, 5.89, 25.49], [-0.36, 3.49, 28.07], [0.99, 7.96, 26.8], [1.49, 9.59, 7.06], [-0.0, 9.04, 8.03], [-4.48, 7.96, 8.86], [0.0, 10.23, 9.49], [-4.48, 6.7, 10.3], [0.0, 12.04, 11.17], [1.49, 9.81, 11.67], [-0.0, 8.94, 12.52], [-4.48, 8.06, 13.39], [-0.0, 10.3, 13.88], [-4.48, 6.7, 14.75], [0.0, 12.04, 15.63], [1.49, 9.81, 16.12], [-0.0, 8.94, 16.99], [-4.48, 8.06, 17.86], [-0.0, 10.3, 18.35], [-4.48, 6.7, 19.22], [0.0, 12.04, 20.09], [1.49, 9.81, 20.58], [0.01, 8.95, 21.41], [-4.54, 8.0, 22.25], [0.01, 10.29, 22.81], [-4.44, 6.66, 23.63], [0.02, 11.97, 24.69], [1.42, 9.78, 25.08], [-0.05, 6.25, 26.05], [-3.45, 8.09, 25.85], [4.48, 5.13, 7.06], [2.99, 4.57, 8.03], [-1.5, 3.49, 8.86], [2.99, 5.76, 9.49], [-1.49, 2.23, 10.3], [2.99, 7.57, 11.17], [4.48, 5.34, 11.67], [2.99, 4.47, 12.52], [-1.49, 3.6, 13.39], [2.99, 5.83, 13.88], [4.48, 6.7, 14.75], [2.99, 7.57, 15.63], [4.48, 5.34, 16.12], [2.99, 4.47, 16.99], [-1.49, 3.6, 17.86], [2.99, 5.83, 18.35], [4.48, 6.7, 19.22], [2.99, 7.57, 20.09], [4.48, 5.34, 20.58], [2.99, 4.49, 21.46], [-1.47, 3.5, 22.31], [3.03, 5.77, 22.94], [4.53, 6.67, 23.88], [3.05, 7.73, 24.48], [4.52, 5.39, 25.41], [2.44, 5.48, 27.48], [-2.01, 3.21, 27.12], [-1.26, 8.14, 46.74], [-3.48, 6.01, 46.71], [-0.68, 10.22, 46.42], [-3.16, 7.94, 46.22], [-5.13, 8.28, 46.06], [-2.82, 9.99, 45.9], [2.68, 9.47, 44.89], [-0.01, 6.66, 44.3], [-0.14, 13.42, 44.47], [2.71, 2.22, 44.32], [0.31, 9.65, 44.65], [-1.06, 4.84, 44.51], [0.74, 1.89, 44.46], [-1.55, 12.04, 44.92], [-2.93, 7.13, 44.37], [1.99, 6.07, 44.56], [0.66, 12.54, 42.86], [4.62, 5.57, 43.24], [2.32, 3.59, 42.88], [-2.76, 9.85, 42.89], [-0.52, 3.2, 42.89], [-0.17, 9.95, 42.38], [-3.3, 7.86, 42.51], [2.66, 5.65, 42.7], [-1.33, 7.7, 42.12], [0.68, 5.95, 42.25], [3.25, 7.58, 42.17], [2.17, 10.33, 42.13], [2.64, 2.66, 40.77], [-0.08, 13.37, 40.55], [-0.3, 6.75, 40.65], [2.71, 8.95, 40.7], [0.37, 2.4, 40.87], [-0.96, 11.32, 40.7], [0.74, 8.54, 40.74], [-1.29, 4.94, 40.57], [3.05, 4.89, 40.77], [-3.83, 8.48, 40.64], [0.75, 5.9, 39.12], [-1.27, 7.72, 39.12], [-3.64, 5.79, 39.08], [3.23, 7.57, 39.23], [-0.56, 10.05, 38.63], [-0.5, 3.43, 39.02], [2.73, 5.58, 38.83], [-3.26, 7.82, 38.8], [4.71, 5.43, 38.49], [0.73, 12.62, 38.49], [-2.76, 9.79, 38.32], [2.31, 3.56, 38.51], [2.67, 9.38, 36.93], [-0.03, 6.62, 36.94], [-0.29, 13.43, 36.92], [-3.28, 11.22, 36.9], [0.31, 9.07, 36.83], [-1.07, 4.67, 37.08], [0.73, 1.83, 36.83], [-1.29, 11.63, 37.02], [-2.97, 7.12, 36.89], [2.16, 6.14, 36.93], [0.66, 12.63, 35.3], [4.62, 5.5, 35.47], [2.36, 3.59, 35.31], [-2.77, 9.86, 35.37], [-0.46, 3.1, 35.21], [-0.44, 9.83, 34.85], [-3.33, 7.89, 35.02], [2.65, 5.63, 35.0], [-1.35, 7.74, 34.6], [0.68, 5.92, 34.72], [3.24, 7.59, 34.65], [2.32, 10.31, 34.71], [-3.31, 11.59, 33.18], [-0.07, 13.32, 33.07], [-0.3, 6.75, 33.12], [2.7, 8.98, 33.2], [0.31, 2.26, 33.35], [-1.1, 11.3, 33.02], [0.75, 8.51, 33.27], [-1.28, 4.93, 33.04], [3.02, 4.88, 33.1], [-3.85, 8.45, 33.11], [0.75, 5.93, 31.54], [-1.31, 7.73, 31.62], [-3.69, 5.82, 31.62], [3.2, 7.58, 31.71], [-0.62, 10.14, 30.95], [-0.53, 3.35, 31.47], [2.72, 5.59, 31.17], [-3.28, 7.85, 31.26], [4.72, 5.53, 30.86], [-5.23, 8.23, 30.86], [-2.82, 9.82, 30.72], [2.23, 3.59, 30.85], [2.63, 9.26, 29.6], [0.0, 6.51, 29.42], [5.64, 4.54, 29.29], [2.64, 2.28, 29.26], [0.33, 9.16, 29.15], [-1.07, 4.55, 29.62], [0.61, 1.95, 28.96], [-1.35, 11.68, 29.53], [-2.94, 7.03, 29.42], [2.22, 6.28, 29.3], [0.68, 12.6, 27.7], [-2.8, 9.8, 27.83], [0.25, 9.72, 27.01], [-3.21, 7.75, 27.55], [0.46, 5.2, 27.56], [2.41, 10.1, 27.36]], "largest_force_eV_per_A": 0.019}, "notes_on_the_results": {"warnings": ["In the slab of Bi₂Sn₂O₇, the elements' potentials have shifted from the bulk's by amounts that differ by 0.25 eV, and their mean places its edges.", "Bi₂Sn₂O₇'s bare levels, and so the dipole, are those of its partly filled plane, and may be far from a real surface's. So may the line-up, where the crystals hardly bond.", "The joined cell has rearranged, moving an atom of Mg in MgH₂ by 2.7 Å and an atom of O in Bi₂Sn₂O₇ by 3.1 Å, and another search could end elsewhere.", "The crystals have begun to react or mix, and the values include that. These atoms have lost at least half of their shortest bonds to their own crystal, and are bonded to the other: 4 H of MgH₂ (from Mg to Sn), 1 Mg of MgH₂ (from H to O) and 1 O of Bi₂Sn₂O₇ (from Sn to Mg).", "In the joined cell, through much of the slab of Bi₂Sn₂O₇, some distances between neighbours have changed by about 0.4 Å beyond any strain, so it may no longer have the structure that is named.", "The film is thin, and has vacuum above it, so one under an electrode could keep more polarisation. Where the cell is wide enough, it may have lost its field by splitting into columns that are polarised in opposite directions, in a pattern that depends on the cell and can differ between the joined cell and the film alone. The comparison with measurements had nearly rigid films, and doesn't test a freed one.", "The comparison with measurements had no search of the whole zone, and took every spin–orbit shift from r²SCAN, so it doesn't test how the edges of Bi₂Sn₂O₇ are found here."]}, "run_times": ["structure search with the learned potential PET-MAD and D3 (272 atoms): 1,065 s on 16 vCPUs (AMD EPYC).", "r²SCAN+rVV10 potentials and edges of a bulk crystal in our DFT code, 2 runs (6 to 22 atoms): 4 to 18 s each on 16 vCPUs (AMD EPYC).", "HSE06 band edges of a bulk crystal in our DFT code (6 atoms): 4 s on 16 vCPUs (AMD EPYC).", "HSE06 band edges of a bulk crystal in our DFT code (22 atoms): 12 s on 60 vCPUs (AMD EPYC).", "r²SCAN+rVV10 relaxation of a slab in our DFT code, 3 runs (110 to 272 atoms): 54 to 2,245 s each on 16 vCPUs (Intel Xeon).", "r²SCAN+rVV10 single point of a slab in our DFT code, 3 runs (110 to 272 atoms): 115 to 340 s each on 16 vCPUs (Intel Xeon).", "r²SCAN+rVV10 single point of a slab in our DFT code, 4 runs (110 to 272 atoms): 60 to 260 s each on 16 vCPUs (AMD EPYC, Intel Xeon).", "r²SCAN+rVV10 single point of a slab in our DFT code (162 atoms): 63 s on 8 vCPUs (AMD EPYC).", "potentials and band edges of a bulk crystal in our DFT code, in r²SCAN+rVV10, 2 runs (6 to 22 atoms): 7 to 10 s each on 16 vCPUs (AMD EPYC, Intel Xeon).", "r²SCAN+rVV10 relaxation of a slab in our DFT code, by its own optimiser, 2 runs (110 to 272 atoms): 61 to 379 s each on 32 vCPUs (AMD EPYC).", "HSE06 band edges of MgH₂, at listed points and over the zone, in our DFT code (6 atoms): 6 s on 16 vCPUs (AMD EPYC).", "HSE06 band edges of Bi₂Sn₂O₇, at listed points and over the zone, in our DFT code (22 atoms): 24 s on 16 vCPUs (AMD EPYC).", "HSE06 band edges of Bi₂Sn₂O₇ over the zone, without and with spin–orbit coupling, each started from r²SCAN, in our DFT code (22 atoms): 488 s on 16 vCPUs (Intel Xeon)."]}